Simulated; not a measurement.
{"title": "Ordered monolayers of R–SH (R = butyl) on bare monoclinic HfO₂(-111)", "method": "Plane-wave PAW DFT in VASP 6.6.1, at 0 K with no vibrations. rev-vdW-DF2 relaxed the structures, and r²SCAN+rVV10, optB88-vdW and BEEF-vdW are single points on those. The three vdW-DFs use VASP's recommended PAW datasets at 500 eV, and r²SCAN+rVV10 harder ones at 600 eV. The single points have real-space projectors, a dipole correction and on a metal a finer mesh of k-points than the relaxations. Smearing is Gaussian, of 0.15 eV on a metal and otherwise 0.03, and energies are extrapolated to none. At each density, rigid molecules with extended chains were packed from random starts, the learned potential PET-MAD-S with D3 relaxed and varied the best of those, and DFT relaxed the lowest few. The free molecule is the lowest of up to four conformers, with its chain extended. A second search on the potential began from the lowest arrangements of the heads and their protons that it had found with ethyl tails.", "known_errors": "This kind of calculation missed our marks against measured monolayers, each of which was compared at its measured density, or else at the one with the lowest energy per molecule. For 33 layers the change of work function was off by 0.5 to 0.6 eV (69 to 87%, by the functional), mostly too negative, which is about as poor as guessing one value. Only 8 of those were measured from a clean face, and there rev-vdW-DF2 was off by 0.4 eV (56%). The tilts of 22 were off by 23° (109%), mostly too large. The thicknesses of 13 were off by 18%, and the densities of 18 by 19%, both mostly too small. The energies are unchecked. A second, harder search of 55 random layers found a packing over 0.1 eV lower for 3 of them, by up to 0.3 eV (16%). It moved their changes of work function, which depend strongly on the packing, by about 0.14 eV (12%) on average, and by up to 1.6 eV. Finer k-points moved 16 layers' energies by at most 0.02 eV (0.3% on average). The layer is a perfect crystal with at most three molecules in its cell, on a flat face. So small a cell can space the heads unevenly, which overstates a layer's crowding. A real layer has disordered chains, domains and pinholes, and may rebuild the face, as thiolates do on Cu, Ag and Au by binding adatoms. The search started from the stated form of the head, with acidic protons free to move, so another form may be lower. No barrier to forming the layer, or to its falling apart, was calculated. The energies leave out the entropy that a gas loses on binding, and any solvent, so they don't by themselves say which density forms. ", "face": {"name": "bare monoclinic HfO₂(-111)", "made": "The slab was cut from the bulk crystal, with 3 trilayers, of which the lowest is held. Its back is bare and relaxed. It keeps the lattice constants of r²SCAN+rVV10, and was relaxed again in each layer's own cell."}, "molecule": {"formula": "C₄H₁₀S", "smiles": "SCCCC", "R": "butyl"}, "equation": "R–SH → RS* + H*", "notation": "* marks what is on the face, and a negative energy is downhill from the clean face and the gas. The H* is on one of the face's anions. A tilt is from the face's normal, and the thickness runs from the clean face's highest atom to each molecule's highest, both other than H, and is averaged over the cell's molecules. The change of work function is that of the vacuum level over the face, against that under the slab. It leaves out band bending.", "layers": [{"molecules_per_nm²": 4.58, "area_per_molecule_Å²": 21.8, "molecules_in_the_cell": 2, "k_points": "3×3", "energy_of_the_equation_per_molecule_eV": {"rev-vdW-DF2": -1.42, "r²SCAN+rVV10": -1.58, "optB88-vdW": -1.59, "BEEF-vdW": -0.93}, "energy_per_area_in_rev-vdW-DF2_eV_per_nm²": -6.5, "change_of_work_function_eV": {"rev-vdW-DF2": -0.75, "r²SCAN+rVV10": -0.71, "optB88-vdW": -0.74, "BEEF-vdW": -0.68}, "tilt_of_each_tail_degrees": [24, 38], "thickness_Å": 5.6, "gauche_bonds_within_the_cell's_tails": 0, "each_molecule's_bonds_to_the_face_Å": ["S–Hf 2.60", "S–Hf 2.83"], "packings_relaxed_with_the_potential": 403, "DFT's_other_packings_above_it_eV_per_molecule": [0.1, 0.13], "notes_on_the_results": {"doubts": ["Protons moved as it relaxed. In each cell the molecules have given 1 to the face, where by the equation they give 2. The values are of the relaxed structure."]}}, {"molecules_per_nm²": 2.29, "area_per_molecule_Å²": 43.7, "molecules_in_the_cell": 1, "k_points": "3×3", "energy_of_the_equation_per_molecule_eV": {"rev-vdW-DF2": -1.79, "r²SCAN+rVV10": -2.06, "optB88-vdW": -1.94, "BEEF-vdW": -1.24}, "energy_per_area_in_rev-vdW-DF2_eV_per_nm²": -4.1, "change_of_work_function_eV": {"rev-vdW-DF2": -0.79, "r²SCAN+rVV10": -0.76, "optB88-vdW": -0.78, "BEEF-vdW": -0.71}, "tilt_of_each_tail_degrees": [76], "thickness_Å": 2.9, "gauche_bonds_within_the_cell's_tails": 0, "each_molecule's_bonds_to_the_face_Å": ["S–Hf 2.64, S–Hf 2.80"], "packings_relaxed_with_the_potential": 166, "DFT's_other_packings_above_it_eV_per_molecule": [0.08, 0.15]}], "between_the_densities": {"molecules_per_nm²_with_the_lowest_energy_per_molecule": {"rev-vdW-DF2": 2.29, "r²SCAN+rVV10": 2.29, "optB88-vdW": 2.29, "BEEF-vdW": 2.29}, "one_density_is_within_0.05_eV_of_the_lowest_in_every_method": true, "energy_of_each_added_molecule_eV": {"from 2.29 to 4.58 per nm²": {"rev-vdW-DF2": -1.0, "r²SCAN+rVV10": -1.1, "optB88-vdW": -1.2, "BEEF-vdW": -0.6}}, "note": "An added molecule's energy is a small difference between two layers, which magnifies their errors several times."}, "structure_of_one_layer": {"molecules_per_nm²": 4.58, "cell_Å": [[6.265, 3.678, 0.0], [-5.605, 3.678, 0.0], [0.0, 0.0, 36.0]], "atoms_Å": ["O -3.95 3.17 1.00 held", "O 4.99 4.09 1.45 held", "O -1.22 4.18 1.55 held", "Hf -2.43 2.31 1.90 held", "O 2.56 4.31 1.95 held", "Hf 3.79 2.56 2.16 held", "Hf 0.65 3.77 2.45 held", "O 1.77 1.99 2.14 held", "Hf -5.03 3.99 2.42 held", "O 0.22 5.78 2.94 held", "O -0.57 2.21 3.15 held", "O -3.36 3.06 3.49 held", "O 3.72 2.88 4.13", "O 1.03 3.84 4.50", "O 0.23 0.27 4.73", "Hf -0.11 5.70 5.04", "O -1.38 4.10 5.26", "Hf -0.28 2.25 5.30", "Hf -3.34 3.49 5.49", "O -2.23 1.67 5.54", "Hf 2.76 3.79 5.75", "O 1.79 1.81 6.06", "O 1.62 5.60 6.27", "O 4.52 2.94 6.60", "O -0.27 2.60 7.35", "O -3.03 3.53 7.67", "O 2.41 3.67 7.84", "Hf 1.47 1.69 8.21", "O -5.35 3.76 8.68", "Hf 2.02 5.63 8.50", "Hf 4.50 3.21 8.56", "O 0.03 5.07 8.65", "Hf -1.27 3.50 8.91", "O -2.22 1.53 9.12", "O -2.35 5.38 9.27", "O 0.47 2.60 9.85", "S 1.91 5.25 11.06", "C 0.51 6.23 11.73", "C 0.39 6.08 13.25", "C -0.43 7.19 13.90", "C -0.52 7.04 15.41", "H -0.42 5.91 11.23", "H 0.68 7.29 11.46", "H -0.05 5.09 13.48", "H 1.40 6.07 13.69", "H 0.02 8.17 13.65", "H -1.45 7.22 13.46", "H -1.00 6.09 15.69", "H -1.10 7.85 15.87", "H 0.48 7.04 15.87", "S -1.68 3.58 11.71", "C -2.89 4.90 12.14", "C -3.20 4.99 13.63", "C -4.07 6.23 13.91", "C -4.41 6.41 15.39", "H -3.79 4.73 11.54", "H -2.45 5.84 11.78", "H -3.72 4.08 13.97", "H -2.26 5.05 14.20", "H -3.54 7.13 13.54", "H -4.99 6.17 13.31", "H -4.97 5.54 15.78", "H -5.02 7.31 15.55", "H -3.50 6.52 16.00", "H 0.97 3.26 10.41", "H -2.66 2.57 11.61"]}, "run_times": ["rev-vdW-DF2 relaxation of a molecule in VASP, with the learned potential PET-MAD-S choosing the steps, 2 runs (15 atoms): 190 to 277 s each on 32 vCPUs (AMD EPYC).", "single points of a molecule in VASP, in rev-vdW-DF2, optB88-vdW, BEEF-vdW (15 atoms): 207 s on 32 vCPUs (Intel Xeon).", "single points of a molecule in VASP, in r²SCAN+rVV10 (15 atoms): 176 s on 32 vCPUs (Intel Xeon).", "search over packings with the learned potential PET-MAD-S and D3, 6 runs (54 to 66 atoms): 282 to 501 s each on 32 vCPUs (AMD EPYC, Intel Xeon).", "rev-vdW-DF2 relaxation in VASP, with the learned potential PET-MAD-S choosing the steps, 6 runs (51 to 66 atoms): 318 to 931 s each on 32 vCPUs (AMD EPYC).", "rev-vdW-DF2 relaxation in VASP, with the learned potential PET-MAD-S choosing the steps, 3 runs (36 atoms): 621 to 1,097 s each on 16 vCPUs (AMD EPYC, Intel Xeon).", "single points in VASP, in rev-vdW-DF2, optB88-vdW, BEEF-vdW, 2 runs (51 to 66 atoms): 293 to 608 s each on 32 vCPUs (AMD EPYC).", "single points in VASP, in r²SCAN+rVV10, 3 runs (36 to 66 atoms): 578 to 1,269 s each on 32 vCPUs (AMD EPYC).", "single points in VASP, in rev-vdW-DF2, with spin, 2 runs (51 to 66 atoms): 223 to 624 s each on 32 vCPUs (AMD EPYC, Intel Xeon).", "single points in VASP, in rev-vdW-DF2, optB88-vdW, BEEF-vdW (36 atoms): 701 s on 16 vCPUs (AMD EPYC).", "search over packings with the learned potential PET-MAD-S and D3, 6 runs (45 to 51 atoms): 170 to 463 s each on 16 vCPUs (AMD EPYC)."]}